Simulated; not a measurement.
{"material": "Fd-3m ZrW₂(111) on Cmc2₁ Si₂N₂O(110)", "family": "metals on semiconductors and insulators", "design": {"substrate": "Si2N2O", "film": "ZrW2", "fit": 1}, "method": "One abrupt interface between two stoichiometric slabs in vacuum, at 0 K, with the film strained to the substrate. Indices are on the axes of each space group's standard setting. Each crystal was relaxed beforehand in r²SCAN+rVV10 in VASP. The learned potential PET-MAD ranked its faces and endings, and with D3 chose the arrangement, and but for magnetic metals and some other magnets set the film's thinning and inner displacements and each slab's far face, which DFT holds as they are. r²SCAN+rVV10 in our DFT code (PAW, 480 eV, dipole correction) relaxed up to 6 Å on each side of the interface, and the same atoms of each slab alone, for up to three pairs of endings. The values are those of the pair with the highest work of separation less the cost of its two cuts, which is the potential's less what the bare slabs gain in DFT. Band edges are those of the unstrained bulk crystals in HSE06, plus any spin–orbit shift from r²SCAN in VASP, lined up by the atoms' potentials in each slab's middle, and followed to the interface along any field there.", "check_against_measurements": {"summary": "The barriers were compared with published measurements on 249 pairs, whatever face was measured and with a pair's two barriers related by its measured gap, and were 0.45 eV off for electrons and 0.53 for holes (root mean square), with the largest misses on wide gaps. Their differences between two substrates under one metal beat predicting none, though for electrons only narrowly without the gaps of over 5 eV, but those between two metals on one substrate didn't: they were 0.44 eV off against 0.38, though 70% of those measured at 0.2 eV or more had the right sign. The works were compared with those of 62 pairs, mostly from liquid drops on ceramics or glass and then raised by 28% (the median by which the solid metals' calculated surface energies exceed their liquids' measured surface tensions), and were 0.76 J/m² too high on average, most of all on nitrides, SiC and diamond, and their differences were worse than predicting none (1.04 against 0.54 J/m²). The dipole is unchecked. Where two metals' barriers were calculated to differ by 0.65 eV or more, the measured difference was typically a third of that, so a ranking of metals is the calculation's, and may not hold in real contacts. The 25 electron barriers that were calculated at 0.6 eV or less, with 1.5 eV or more for holes, were 0.5 eV too low on average. About a fifth of the library was added after this comparison: most of its magnets, ordered alloys and semimetals, every crystal of over 24 atoms, and those with Pr, Nd or a noble gas. Eleven electron barriers with those metals, seven of them Cr's, were then 0.77 eV off, or 0.43 without Cr on BN, which was 2.2 eV too low. Three more were stopped unfinished.", "properties": {"electron barrier": {"bar": "missed, with an error in a change of substrate of 0.63 eV, against a bar of 0.40 and 1.31 for predicting no change", "least_change_taken_as_resolved": "0.65 eV"}, "hole barrier": {"bar": "missed, with an error in a change of substrate of 0.80 eV, against a bar of 0.40 and 1.71 for predicting no change", "least_change_taken_as_resolved": "0.8 eV"}}, "failed": {"a barrier's change between two metals on one substrate": "an error of 0.44 eV, against a bar of 0.40 and 0.38 for predicting no change", "work of separation": "an error in a change of 1.04 J/m², against a bar of 0.45 and 0.54 for predicting no change"}}, "known_limit": "Against measurements of liquid metals on crystals with a gap, this method's works of separation did worse than predicting no change. They are those of ideal, clean faces, and can be many times the measured ones, above all on diamond, SiC and nitrides.", "warnings": ["Nothing tests how far the two crystals would react in time, or whether this interface could be grown. Other faces, endings or oxygen contents can give very different values."], "substrate": {"formula": "Si2N2O", "space_group": "Cmc2_1", "lattice_lengths_A": [8.874, 5.489, 4.849], "face": "(110)", "cells_in_the_ending": 1, "outer_planes_before_relaxing": "SiN, O at 0.6 Å, N at 1.2 Å, Si₂ at 1.6 Å", "on_the_relaxed_bare_face": "each element's outermost atom lies at a depth of 0.0 Å for N, 0.4 Å for Si and 0.5 Å for O", "hse06_gap_eV": 6.65, "r2scan_rvv10_gap_without_spin_orbit_coupling_eV": 5.54, "spin_orbit_coupling_included": false, "bare_ionisation_energy_eV": 7.83, "bare_electron_affinity_eV": 1.18}, "film": {"formula": "ZrW2", "space_group": "Fd-3m", "lattice_lengths_A": [7.607, 7.607, 7.607], "face": "(111)", "cells_in_the_ending": 1, "outer_planes_before_relaxing": "Zr, W at 0.5 Å, Zr at 1.1 Å, W₃ at 2.7 Å", "on_the_relaxed_bare_face": "each element's outermost atom lies at a depth of 0.0 Å for Zr and 0.5 Å for W", "note": "The lattice lengths are the unstrained crystal's, and the bare levels the strained film's.", "bare_work_function_eV": 3.55}, "fit": "2 cells of ZrW₂(111) on 2 of Si₂N₂O(110), with [10-1] along [1-10], in 50.6 Å² and 116 atoms; the film is strained by +4.1% and −3.0% in the plane and −0.3% along its normal", "values": {"electron_barrier_eV": 3.3, "hole_barrier_eV": 3.35, "work_of_separation_J_per_m2": 3.08, "shortest_distance_across_A": 2.24, "interface_dipole_eV": -0.93}, "standard_errors": {"work_of_separation_J_per_m2": 0.04, "electron_barrier_eV": 0.16, "hole_barrier_eV": 0.16, "interface_dipole_eV": 0.59, "shortest_distance_across_A": 0.05}, "definitions": {"electron_barrier_eV": "The substrate's conduction edge less the Fermi level.", "hole_barrier_eV": "The Fermi level less the substrate's valence edge.", "work_of_separation_J_per_m2": "The energy to part the interface into two relaxed slabs, with the film still strained.", "shortest_distance_across_A": "The shortest distance between an atom of the substrate and one of the film.", "interface_dipole_eV": "How far joining raises the film's levels against the substrate's, from where a common vacuum level puts them.", "standard_errors": "Rough allowances for tied endings, a field in a slab, charge in r²SCAN's bands or a semimetal's gap on the k-mesh. They aren't statistical, and leave out the method's own error."}, "search": ["the learned potential PET-MAD, with D3's dispersion, relaxed 48 placings of 3 pairs of endings, and has a work of separation of 3.12 J/m² for this one", "Si₂N₂O ends, before relaxing and in one cell of its face, in SiN, O at 0.6 Å, N at 1.2 Å, Si₂ at 1.6 Å", "ZrW₂ ends, before relaxing and in one cell of its face, in Zr, W at 0.5 Å, Zr at 1.1 Å, W₃ at 2.7 Å"], "other_endings": ["in the same DFT with ZrW₂ ending in W₃, Zr at 1.6 Å, W at 2.2 Å, Zr at 2.7 Å, which ranks 0.07 J/m² behind: electron barrier 3.61 eV, hole barrier 3.04 eV, dipole +0.25 eV and work of separation 3.00 J/m², with a bare work function of 5.04 eV for ZrW₂ and W–N nearest across (its joined cell's furthest atom, of W, moved 0.57 Å)", "in the same DFT with ZrW₂ ending in Zr, W₃ at 1.6 Å, which ranks 0.35 J/m² behind: electron barrier 3.53 eV, hole barrier 3.13 eV, dipole −1.80 eV and work of separation 2.94 J/m², with a bare work function of 2.90 eV for ZrW₂ and Zr–N nearest across (its joined cell's furthest atom, of O, moved 0.48 Å)", "another pair of endings ties with the first, in this ranking or in the potential's alone, so its values could have come first"], "bonding": "shortest distance across 2.24 Å (W–N, the film's atom first); contacts within 1.17 times their covalent radii and 0.7 Å of both atoms' shortest: W–N 4.0 per nm² at 2.24–2.54 Å, Zr–N 5.9 per nm² at 2.24–2.79 Å, Zr–O 2.0 per nm² at 2.58 Å, W–Si 4.0 per nm² at 2.59–2.75 Å, Zr–Si 7.9 per nm² at 2.84–2.95 Å", "structure": {"cell_A": [[0.0, 5.217, 0.0], [-9.698, 0.0, 0.0], [0.0, 0.0, 43.2]], "symbols": "N Si O N Si Si N O Si N N Si O N Si Si N O Si N N Si O N Si Si N O Si N N Si O N Si Si N O Si N N Si O N Si Si N O Si N N Si O N Si Si N O Si N N Si O N Si Si N O Si N N Si O N Si Si N O Si N W W W Zr W Zr W W W Zr W Zr W W W Zr W Zr W W W Zr W Zr W W W Zr W Zr W W W Zr W Zr", "substrate_atoms": 80, "positions_from_the_learned_potential_A": [[-4.12, 2.26, 6.66], [-2.62, 2.62, 7.08], [-2.03, 4.1, 7.19], [-1.67, 1.46, 7.82], [-9.67, 1.68, 8.06], [-2.42, 0.01, 8.34], [-4.1, 0.19, 8.63], [-4.63, 2.77, 9.29], [-0.0, 4.31, 9.74], [-1.68, 4.71, 9.8], [-4.1, 4.51, 11.28], [-2.43, 4.88, 11.35], [-2.17, 1.17, 11.88], [-1.68, 3.77, 12.44], [-0.0, 4.01, 12.75], [-2.43, 2.33, 12.99], [-4.1, 2.56, 13.31], [-4.59, 5.16, 13.87], [-0.0, 1.45, 14.4], [-1.68, 1.84, 14.47], [-4.1, 1.61, 15.94], [-2.43, 1.99, 16.01], [-2.17, 3.5, 16.54], [-1.68, 0.89, 17.11], [-0.0, 1.12, 17.42], [-2.43, 4.66, 17.66], [-4.1, 4.89, 17.98], [-4.59, 2.27, 18.54], [-0.0, 3.78, 19.05], [-1.68, 4.15, 19.14], [-4.11, 3.93, 20.62], [-2.44, 4.34, 20.66], [-2.22, 0.67, 21.11], [-1.69, 3.28, 21.82], [-9.7, 3.51, 22.06], [-2.41, 1.75, 22.3], [-4.07, 2.05, 22.72], [-4.52, 4.62, 23.22], [-0.01, 1.0, 23.74], [-1.71, 1.19, 23.76], [-8.97, 2.26, 6.66], [-7.47, 2.62, 7.08], [-6.88, 4.1, 7.19], [-6.52, 1.46, 7.82], [-4.82, 1.68, 8.06], [-7.27, 0.01, 8.34], [-8.95, 0.19, 8.63], [-9.48, 2.77, 9.29], [-4.85, 4.31, 9.74], [-6.53, 4.71, 9.8], [-8.95, 4.51, 11.28], [-7.28, 4.88, 11.35], [-7.02, 1.17, 11.88], [-6.52, 3.77, 12.44], [-4.85, 4.01, 12.75], [-7.27, 2.33, 12.99], [-8.95, 2.56, 13.31], [-9.44, 5.16, 13.87], [-4.85, 1.45, 14.4], [-6.52, 1.84, 14.47], [-8.95, 1.61, 15.94], [-7.27, 1.99, 16.01], [-7.02, 3.5, 16.54], [-6.52, 0.89, 17.11], [-4.85, 1.12, 17.42], [-7.27, 4.66, 17.66], [-8.95, 4.89, 17.98], [-9.44, 2.27, 18.54], [-4.85, 3.78, 19.06], [-6.52, 4.17, 19.14], [-8.95, 3.99, 20.59], [-7.28, 4.37, 20.67], [-7.04, 0.69, 21.14], [-6.53, 3.29, 21.82], [-4.85, 3.47, 22.1], [-7.31, 1.81, 22.3], [-8.98, 2.06, 22.57], [-9.28, 4.67, 23.17], [-4.93, 0.9, 23.75], [-6.62, 1.22, 23.75], [-5.51, 0.96, 36.54], [-5.51, 3.53, 36.54], [-3.03, 4.86, 36.5], [-3.05, 2.24, 35.08], [-4.66, 4.85, 34.44], [-6.26, 2.24, 33.91], [-3.82, 3.55, 32.26], [-3.82, 0.94, 32.26], [-1.4, 2.25, 32.26], [-6.23, 2.25, 30.61], [-2.99, 2.24, 30.07], [-4.6, 4.85, 29.54], [-2.15, 0.94, 27.85], [-2.16, 3.56, 27.86], [-4.58, 2.23, 27.91], [-4.55, 4.83, 26.35], [-1.36, 4.88, 25.72], [-2.97, 2.24, 25.27], [-0.66, 3.57, 36.54], [-0.66, 0.92, 36.54], [-7.87, 2.25, 36.5], [-7.9, 4.85, 35.08], [-9.51, 2.25, 34.44], [-1.41, 4.85, 33.91], [-8.67, 0.94, 32.26], [-8.67, 3.55, 32.26], [-6.25, 4.86, 32.26], [-1.38, 4.86, 30.61], [-7.84, 4.86, 30.05], [-9.45, 2.25, 29.53], [-7.0, 3.55, 27.85], [-7.0, 0.94, 27.85], [-9.42, 4.86, 27.84], [-9.43, 2.26, 26.35], [-6.12, 2.15, 25.69], [-7.73, 4.93, 25.21]], "relaxed_positions_A": [[-4.12, 2.26, 6.66], [-2.62, 2.62, 7.08], [-2.03, 4.1, 7.19], [-1.67, 1.46, 7.82], [-9.67, 1.68, 8.06], [-2.42, 0.01, 8.34], [-4.1, 0.19, 8.63], [-4.63, 2.77, 9.29], [-0.0, 4.31, 9.74], [-1.68, 4.71, 9.8], [-4.1, 4.51, 11.28], [-2.43, 4.88, 11.35], [-2.17, 1.17, 11.88], [-1.68, 3.77, 12.44], [-0.0, 4.01, 12.75], [-2.43, 2.33, 12.99], [-4.1, 2.56, 13.31], [-4.59, 5.16, 13.87], [-0.0, 1.45, 14.4], [-1.68, 1.84, 14.47], [-4.1, 1.61, 15.94], [-2.43, 1.99, 16.01], [-2.17, 3.5, 16.54], [-1.68, 0.89, 17.11], [-0.0, 1.12, 17.42], [-2.43, 4.66, 17.66], [-4.1, 4.89, 17.98], [-4.59, 2.27, 18.54], [-0.0, 3.79, 19.07], [-1.68, 4.16, 19.14], [-4.1, 3.92, 20.61], [-2.44, 4.35, 20.67], [-2.25, 0.7, 21.09], [-1.68, 3.3, 21.83], [-9.69, 3.53, 22.09], [-2.42, 1.77, 22.3], [-4.07, 2.09, 22.75], [-4.51, 4.69, 23.16], [-0.01, 1.02, 23.78], [-1.71, 1.18, 23.75], [-8.97, 2.26, 6.66], [-7.47, 2.62, 7.08], [-6.88, 4.1, 7.19], [-6.52, 1.46, 7.82], [-4.82, 1.68, 8.06], [-7.27, 0.01, 8.34], [-8.95, 0.19, 8.63], [-9.48, 2.77, 9.29], [-4.85, 4.31, 9.74], [-6.53, 4.71, 9.8], [-8.95, 4.51, 11.28], [-7.28, 4.88, 11.35], [-7.02, 1.17, 11.88], [-6.52, 3.77, 12.44], [-4.85, 4.01, 12.75], [-7.27, 2.33, 12.99], [-8.95, 2.56, 13.31], [-9.44, 5.16, 13.87], [-4.85, 1.45, 14.4], [-6.52, 1.84, 14.47], [-8.95, 1.61, 15.94], [-7.27, 1.99, 16.01], [-7.02, 3.5, 16.54], [-6.52, 0.89, 17.11], [-4.85, 1.12, 17.42], [-7.27, 4.66, 17.66], [-8.95, 4.89, 17.98], [-9.44, 2.27, 18.54], [-4.85, 3.78, 19.07], [-6.53, 4.17, 19.14], [-8.95, 3.99, 20.6], [-7.28, 4.38, 20.68], [-7.05, 0.7, 21.13], [-6.54, 3.29, 21.82], [-4.85, 3.5, 22.11], [-7.32, 1.81, 22.31], [-8.99, 2.06, 22.58], [-9.25, 4.69, 23.2], [-4.94, 0.93, 23.79], [-6.64, 1.21, 23.75], [-5.49, 0.97, 36.57], [-5.48, 3.54, 36.57], [-3.0, 4.87, 36.53], [-3.03, 2.26, 35.1], [-4.64, 4.86, 34.47], [-6.24, 2.26, 33.94], [-3.8, 3.56, 32.29], [-3.8, 0.95, 32.29], [-1.38, 2.26, 32.29], [-6.21, 2.26, 30.64], [-2.97, 2.26, 30.09], [-4.58, 4.86, 29.56], [-2.15, 0.96, 27.9], [-2.15, 3.57, 27.9], [-4.57, 2.24, 27.93], [-4.57, 4.84, 26.4], [-1.36, 4.87, 25.75], [-2.92, 2.28, 25.28], [-0.64, 3.58, 36.57], [-0.64, 0.93, 36.57], [-7.85, 2.26, 36.53], [-7.88, 4.86, 35.1], [-9.49, 2.26, 34.47], [-1.39, 4.86, 33.94], [-8.65, 0.95, 32.29], [-8.65, 3.56, 32.29], [-6.22, 4.87, 32.29], [-1.36, 4.87, 30.64], [-7.83, 4.86, 30.09], [-9.43, 2.26, 29.55], [-6.99, 3.56, 27.9], [-6.99, 0.95, 27.91], [-9.41, 4.86, 27.88], [-9.4, 2.24, 26.41], [-6.14, 2.19, 25.7], [-7.7, 4.86, 25.25]], "largest_force_eV_per_A": 0.063}, "run_times": ["structure search with the learned potential PET-MAD and D3 (116 atoms): 235 s on 16 vCPUs (Intel Xeon).", "r²SCAN+rVV10 potentials and edges of a bulk crystal in our DFT code (10 atoms): 12 s on 16 vCPUs (AMD EPYC).", "HSE06 band edges of a bulk crystal in our DFT code (10 atoms): 7 s on 16 vCPUs (AMD EPYC).", "r²SCAN+rVV10 relaxation of a slab in our DFT code, 7 runs (36 to 116 atoms): 46 to 674 s each on 16 vCPUs (AMD EPYC, Intel Xeon).", "r²SCAN+rVV10 single point of a slab in our DFT code, 7 runs (36 to 116 atoms): 34 to 245 s each on 16 vCPUs (Intel Xeon)."]}